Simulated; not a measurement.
{"series": "Pairs of an interstitial H with a defect between the sites in monoclinic HfO2, at the charge 0", "what_changes": "the partner", "about": "These values are gathered from the members' own records, and the series may have further members that aren't given here. A pair of members is compared in the methods that have both. The methods disagree on it if two put it in opposite orders, each by more than any stated margin, and it's otherwise too close to tell if one is within that margin. Signs are counted likewise. A percentage is null where the mean size is within the margin. Agreement between methods doesn't show that they're right.", "quantities": [{"quantity": "the relaxation volume, in Å³", "methods_and_checks": ["Plane-wave PAW DFT, from supercells' stresses, with each method on its own lattice. Against measurements, and as a share of their mean size, HSE06 missed the volumes of 12 dopants in Si, Ge, GaAs and diamond by 20% on average, the pressure shifts of 16 levels in Si, Ge, GaAs and InP by 19%, and the traceless dipoles of 6 defects in Si and diamond by 26%, with every clear sign right. Most of those levels' shifts are largely the band's own. No other host was checked, and so no oxide or nitride."], "members": [{"member": "an interstitial F", "HSE06": 4.4, "DD-r²SCAN": 5.1, "r²SCAN": 5.3}, {"member": "an interstitial H", "HSE06": 3.1, "DD-r²SCAN": 3.6, "r²SCAN": 3.7}, {"member": "an interstitial N", "HSE06": 2.7, "DD-r²SCAN": 2.2, "r²SCAN": 2.6}], "agreement": {"margin": 0.7, "all methods": {"on_each_member's_sign": {"agree": 3, "disagree": 0}, "on_each_pair's_order": {"agree": 2, "disagree": 0, "too_close_to_tell": 1}}, "DD-r²SCAN against HSE06": {"on_each_member's_sign": {"agree": 3, "disagree": 0}, "on_each_pair's_order": {"agree": 2, "disagree": 0, "too_close_to_tell": 1}, "mean_difference": 0.233, "mean_absolute_difference_as_percent_of_the_mean_size": 16.7, "mean_absolute_difference_in_changes_between_members_as_percent_of_their_mean_size": 70.6}, "r²SCAN against HSE06": {"on_each_member's_sign": {"agree": 3, "disagree": 0}, "on_each_pair's_order": {"agree": 2, "disagree": 0, "too_close_to_tell": 1}, "mean_difference": 0.467, "mean_absolute_difference_as_percent_of_the_mean_size": 15.7, "mean_absolute_difference_in_changes_between_members_as_percent_of_their_mean_size": 58.8}}}]}